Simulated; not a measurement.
{"material": "P6/mmm TaB₂(10-11) on R-3m CuAlO₂(01-12)", "family": "metals on semiconductors and insulators", "design": {"substrate": "CuAlO2", "film": "TaB2", "fit": 1}, "method": "One abrupt interface between two stoichiometric slabs in vacuum, at 0 K, with the film strained to the substrate. Indices are on the axes of each space group's standard setting. Each crystal was relaxed beforehand in r²SCAN+rVV10 in VASP. The learned potential PET-MAD ranked its faces and endings, and with D3 chose the arrangement, and but for magnetic metals and some other magnets set the film's thinning and inner displacements and each slab's far face, which DFT holds as they are. r²SCAN+rVV10 in our DFT code (PAW, 480 eV, dipole correction) relaxed up to 6 Å on each side of the interface, and the same atoms of each slab alone, for up to three pairs of endings. The values are those of the pair with the highest work of separation less the cost of its two cuts, which is the potential's less what the bare slabs gain in DFT. Band edges are those of the unstrained bulk crystals in HSE06, plus any spin–orbit shift from r²SCAN in VASP, lined up by the atoms' potentials in each slab's middle, and followed to the interface along any field there.", "check_against_measurements": {"summary": "The barriers were compared with published measurements on 249 pairs, whatever face was measured and with a pair's two barriers related by its measured gap, and were 0.45 eV off for electrons and 0.53 for holes (root mean square), with the largest misses on wide gaps. Their differences between two substrates under one metal beat predicting none, though for electrons only narrowly without the gaps of over 5 eV, but those between two metals on one substrate didn't: they were 0.44 eV off against 0.38, though 70% of those measured at 0.2 eV or more had the right sign. The works were compared with those of 62 pairs, mostly from liquid drops on ceramics or glass and then raised by 28% (the median by which the solid metals' calculated surface energies exceed their liquids' measured surface tensions), and were 0.76 J/m² too high on average, most of all on nitrides, SiC and diamond, and their differences were worse than predicting none (1.04 against 0.54 J/m²). The dipole is unchecked. Where two metals' barriers were calculated to differ by 0.65 eV or more, the measured difference was typically a third of that, so a ranking of metals is the calculation's, and may not hold in real contacts. The 25 electron barriers that were calculated at 0.6 eV or less, with 1.5 eV or more for holes, were 0.5 eV too low on average. About a fifth of the library was added after this comparison: most of its magnets, ordered alloys and semimetals, every crystal of over 24 atoms, and those with Pr, Nd or a noble gas. Eleven electron barriers with those metals, seven of them Cr's, were then 0.77 eV off, or 0.43 without Cr on BN, which was 2.2 eV too low. Three more were stopped unfinished.", "properties": {"electron barrier": {"bar": "missed, with an error in a change of substrate of 0.63 eV, against a bar of 0.40 and 1.31 for predicting no change", "least_change_taken_as_resolved": "0.65 eV"}, "hole barrier": {"bar": "missed, with an error in a change of substrate of 0.80 eV, against a bar of 0.40 and 1.71 for predicting no change", "least_change_taken_as_resolved": "0.8 eV"}}, "failed": {"a barrier's change between two metals on one substrate": "an error of 0.44 eV, against a bar of 0.40 and 0.38 for predicting no change", "work of separation": "an error in a change of 1.04 J/m², against a bar of 0.45 and 0.54 for predicting no change"}}, "known_limit": "Against measurements of liquid metals on crystals with a gap, this method's works of separation did worse than predicting no change. They are those of ideal, clean faces, and can be many times the measured ones, above all on diamond, SiC and nitrides. Our DFT code often warns that a k-mesh, which is shifted off Γ, lacks the crystal's symmetry. For 107 bulk crystals with that warning, the HSE06 gaps were within 0.1 eV of VASP's. Its effect on the slabs is untested.", "warnings": ["Nothing tests how far the two crystals would react in time, or whether this interface could be grown. Other faces, endings or oxygen contents can give very different values."], "substrate": {"formula": "CuAlO2", "space_group": "R-3m", "lattice_lengths_A": [2.834, 2.834, 16.945], "face": "(01-12)", "cells_in_the_ending": 1, "outer_planes_before_relaxing": "O, CuAl at 0.5 Å, O at 1.0 Å, O at 2.4 Å", "on_the_relaxed_bare_face": "each element's outermost atom lies at a depth of 0.0 Å for O, 0.5 Å for Cu and 0.6 Å for Al", "hse06_gap_eV": 3.5, "r2scan_rvv10_gap_without_spin_orbit_coupling_eV": 2.24, "spin_orbit_coupling_included": true, "bare_ionisation_energy_eV": 5.93, "bare_electron_affinity_eV": 2.43}, "film": {"formula": "TaB2", "space_group": "P6/mmm", "lattice_lengths_A": [3.082, 3.082, 3.31], "face": "(10-11)", "cells_in_the_ending": 1, "outer_planes_before_relaxing": "B, Ta at 0.3 Å, B at 0.7 Å, B at 2.1 Å", "on_the_relaxed_bare_face": "each element's outermost atom lies at a depth of 0.0 Å for B and 0.4 Å for Ta", "note": "The lattice lengths are the unstrained crystal's, and the bare levels the strained film's.", "bare_work_function_eV": 4.46}, "fit": "4 cells of TaB₂(10-11) on 3 of CuAlO₂(01-12), with [1-210] along [01-1-1], in 50.0 Å² and 168 atoms; the film is strained by +0.0% and −4.6% in the plane and +1.3% along its normal", "values": {"electron_barrier_eV": 1.43, "hole_barrier_eV": 2.07, "work_of_separation_J_per_m2": 1.0, "shortest_distance_across_A": 1.55, "interface_dipole_eV": 0.6}, "standard_errors": {}, "definitions": {"electron_barrier_eV": "The substrate's conduction edge less the Fermi level.", "hole_barrier_eV": "The Fermi level less the substrate's valence edge.", "work_of_separation_J_per_m2": "The energy to part the interface into two relaxed slabs, with the film still strained.", "shortest_distance_across_A": "The shortest distance between an atom of the substrate and one of the film.", "interface_dipole_eV": "How far joining raises the film's levels against the substrate's, from where a common vacuum level puts them."}, "search": ["the learned potential PET-MAD, with D3's dispersion, relaxed 32 placings, and has a work of separation of 1.22 J/m² for this one", "CuAlO₂ ends, before relaxing and in one cell of its face, in O, CuAl at 0.5 Å, O at 1.0 Å, O at 2.4 Å", "TaB₂ ends, before relaxing and in one cell of its face, in B, Ta at 0.3 Å, B at 0.7 Å, B at 2.1 Å"], "other_endings": [], "bonding": "shortest distance across 1.55 Å (B–O, the film's atom first); contacts within 1.17 times their covalent radii and 0.7 Å of both atoms' shortest: B–O 2.0 per nm² at 1.55 Å, B–Cu 6.0 per nm² at 2.04–2.15 Å, Ta–O 4.0 per nm² at 2.32–2.73 Å, Ta–Cu 6.0 per nm² at 2.66–2.87 Å, Ta–Al 2.0 per nm² at 3.10 Å", "structure": {"cell_A": [[0.0, 5.881, 0.0], [-8.503, 0.0, 0.0], [0.0, 0.0, 44.8]], "symbols": "O Cu Al O O Cu Al O O Cu Al O O Cu Al O O Cu Al O O Cu Al O O Cu Al O O Cu Al O O Cu Al O O Cu Al O O Cu Al O O Cu Al O O Cu Al O O Cu Al O O Cu Al O O Cu Al O O Cu Al O O Cu Al O O Cu Al O O Cu Al O O Cu Al O O Cu Al O O Cu Al O O Cu Al O B Ta B B Ta B B Ta B B Ta B B Ta B B Ta B B Ta B B Ta B B Ta B B Ta B B Ta B B Ta B B Ta B B Ta B B Ta B B Ta B B Ta B B Ta B B Ta B B Ta B B Ta B B Ta B B Ta B B Ta B", "substrate_atoms": 96, "positions_from_the_learned_potential_A": [[-4.25, 2.82, 7.13], [-4.25, 1.03, 7.61], [-5.67, 3.79, 7.69], [-4.25, 5.09, 8.04], [-5.67, 3.54, 9.52], [-5.67, 1.75, 10.0], [-4.25, 4.71, 9.97], [-5.67, 5.85, 10.47], [-4.25, 4.25, 11.82], [-4.25, 2.47, 12.33], [-5.67, 5.41, 12.33], [-4.25, 0.68, 12.85], [-5.67, 4.94, 14.17], [-5.67, 3.15, 14.69], [-4.25, 0.21, 14.69], [-5.67, 1.36, 15.21], [-4.25, 5.62, 16.53], [-4.25, 3.83, 17.05], [-5.67, 0.89, 17.05], [-4.25, 2.04, 17.57], [-5.67, 0.42, 18.89], [-5.67, 4.51, 19.4], [-4.25, 1.57, 19.4], [-5.68, 2.72, 19.94], [-4.26, 1.11, 21.26], [-4.27, 5.2, 21.72], [-5.68, 2.26, 21.78], [-4.25, 3.42, 22.23], [-5.67, 1.81, 23.67], [-5.68, 0.02, 24.25], [-4.23, 3.01, 24.02], [-5.57, 4.06, 24.65], [-1.42, 2.82, 7.13], [-1.42, 1.03, 7.61], [-2.83, 3.79, 7.69], [-1.42, 5.09, 8.04], [-2.84, 3.54, 9.52], [-2.83, 1.75, 10.0], [-1.42, 4.71, 9.97], [-2.83, 5.85, 10.47], [-1.42, 4.25, 11.82], [-1.42, 2.47, 12.33], [-2.83, 5.41, 12.33], [-1.42, 0.68, 12.85], [-2.83, 4.94, 14.17], [-2.83, 3.15, 14.69], [-1.42, 0.21, 14.69], [-2.83, 1.36, 15.21], [-1.42, 5.62, 16.53], [-1.42, 3.83, 17.05], [-2.83, 0.89, 17.05], [-1.42, 2.04, 17.57], [-2.83, 0.42, 18.89], [-2.83, 4.51, 19.4], [-1.42, 1.57, 19.4], [-2.84, 2.72, 19.91], [-1.41, 1.13, 21.26], [-1.41, 5.22, 21.68], [-2.83, 2.25, 21.73], [-1.43, 3.45, 22.21], [-2.81, 1.88, 23.6], [-2.49, 0.48, 24.96], [-1.44, 3.1, 24.02], [-2.86, 4.17, 24.67], [-7.09, 2.82, 7.13], [-7.09, 1.03, 7.61], [-0.0, 3.79, 7.69], [-7.09, 5.09, 8.04], [-0.0, 3.54, 9.52], [-8.5, 1.75, 10.0], [-7.09, 4.71, 9.97], [-0.0, 5.85, 10.47], [-7.09, 4.25, 11.82], [-7.09, 2.47, 12.33], [0.0, 5.41, 12.33], [-7.09, 0.68, 12.85], [-8.5, 4.94, 14.17], [0.0, 3.15, 14.69], [-7.09, 0.21, 14.69], [0.0, 1.36, 15.21], [-7.09, 5.62, 16.53], [-7.09, 3.83, 17.05], [-8.5, 0.89, 17.05], [-7.09, 2.04, 17.57], [0.0, 0.42, 18.89], [0.0, 4.51, 19.4], [-7.09, 1.57, 19.4], [-8.49, 2.73, 19.93], [-7.09, 1.12, 21.28], [-7.07, 5.22, 21.77], [-8.49, 2.28, 21.77], [-7.07, 3.45, 22.32], [-0.01, 1.89, 23.64], [-8.35, 0.32, 24.78], [-7.12, 3.09, 24.2], [-0.15, 4.21, 24.6], [-6.76, 3.04, 37.67], [-4.99, 1.57, 37.24], [-7.4, 1.57, 37.26], [-8.5, 1.57, 35.59], [-6.68, 3.04, 35.25], [-0.58, 3.04, 34.9], [-5.96, 1.57, 33.51], [-8.36, 1.57, 33.16], [-6.5, 3.04, 32.81], [-7.62, 3.04, 31.41], [-5.77, 1.57, 31.07], [-8.17, 1.57, 30.7], [-5.03, 3.04, 29.32], [-7.43, 3.04, 28.98], [-5.6, 1.57, 28.63], [-6.68, 1.56, 27.12], [-4.91, 3.08, 26.96], [-7.29, 3.02, 26.64], [-2.51, 4.51, 37.67], [-0.74, 3.04, 37.24], [-3.15, 3.04, 37.26], [-4.25, 3.04, 35.59], [-2.43, 4.51, 35.25], [-4.83, 4.51, 34.9], [-1.71, 3.04, 33.51], [-4.11, 3.04, 33.16], [-2.25, 4.51, 32.81], [-3.37, 4.51, 31.41], [-1.51, 3.04, 31.05], [-3.91, 3.04, 30.7], [-0.78, 4.51, 29.29], [-3.18, 4.51, 28.98], [-1.36, 3.06, 28.59], [-2.45, 3.06, 27.1], [-0.57, 4.5, 26.83], [-3.0, 4.43, 26.2], [-6.76, 0.1, 37.67], [-4.99, 4.51, 37.24], [-7.4, 4.51, 37.26], [-8.5, 4.51, 35.59], [-6.68, 0.1, 35.25], [-0.58, 0.1, 34.9], [-5.96, 4.51, 33.51], [-8.36, 4.51, 33.16], [-6.5, 0.1, 32.81], [-7.62, 0.1, 31.41], [-5.76, 4.51, 31.06], [-8.17, 4.51, 30.71], [-5.02, 0.11, 29.33], [-7.44, 0.1, 28.96], [-5.6, 4.52, 28.65], [-6.72, 4.52, 27.16], [-4.87, 0.1, 26.99], [-7.24, 0.11, 26.52], [-2.51, 1.57, 37.67], [-0.74, 0.1, 37.24], [-3.15, 0.1, 37.26], [-4.25, 0.1, 35.59], [-2.43, 1.57, 35.25], [-4.83, 1.57, 34.9], [-1.71, 0.1, 33.51], [-4.11, 0.1, 33.16], [-2.25, 1.57, 32.81], [-3.37, 1.57, 31.41], [-1.51, 0.1, 31.05], [-3.91, 0.11, 30.71], [-0.79, 1.57, 29.3], [-3.17, 1.57, 28.93], [-1.36, 0.08, 28.57], [-2.48, 0.06, 27.01], [-0.61, 1.58, 26.98], [-3.1, 1.61, 26.54]], "relaxed_positions_A": [[-4.25, 2.82, 7.13], [-4.25, 1.03, 7.61], [-5.67, 3.79, 7.69], [-4.25, 5.09, 8.04], [-5.67, 3.54, 9.52], [-5.67, 1.75, 10.0], [-4.25, 4.71, 9.97], [-5.67, 5.85, 10.47], [-4.25, 4.25, 11.82], [-4.25, 2.47, 12.33], [-5.67, 5.41, 12.33], [-4.25, 0.68, 12.85], [-5.67, 4.94, 14.17], [-5.67, 3.15, 14.69], [-4.25, 0.21, 14.69], [-5.67, 1.36, 15.21], [-4.25, 5.62, 16.53], [-4.25, 3.83, 17.05], [-5.67, 0.89, 17.05], [-4.25, 2.04, 17.57], [-5.67, 0.42, 18.89], [-5.67, 4.51, 19.4], [-4.25, 1.57, 19.4], [-5.68, 2.73, 19.93], [-4.26, 1.12, 21.26], [-4.29, 5.21, 21.69], [-5.69, 2.26, 21.78], [-4.26, 3.43, 22.2], [-5.68, 1.82, 23.66], [-5.68, 0.03, 24.26], [-4.25, 3.04, 23.99], [-5.59, 4.07, 24.59], [-1.42, 2.82, 7.13], [-1.42, 1.03, 7.61], [-2.83, 3.79, 7.69], [-1.42, 5.09, 8.04], [-2.84, 3.54, 9.52], [-2.83, 1.75, 10.0], [-1.42, 4.71, 9.97], [-2.83, 5.85, 10.47], [-1.42, 4.25, 11.82], [-1.42, 2.47, 12.33], [-2.83, 5.41, 12.33], [-1.42, 0.68, 12.85], [-2.83, 4.94, 14.17], [-2.83, 3.15, 14.69], [-1.42, 0.21, 14.69], [-2.83, 1.36, 15.21], [-1.42, 5.62, 16.53], [-1.42, 3.83, 17.05], [-2.83, 0.89, 17.05], [-1.42, 2.04, 17.57], [-2.83, 0.42, 18.89], [-2.83, 4.51, 19.4], [-1.42, 1.57, 19.4], [-2.84, 2.72, 19.91], [-1.41, 1.13, 21.26], [-1.41, 5.22, 21.66], [-2.83, 2.26, 21.73], [-1.43, 3.47, 22.2], [-2.82, 1.91, 23.59], [-2.67, 0.46, 24.91], [-1.44, 3.13, 24.01], [-2.88, 4.17, 24.67], [-7.09, 2.82, 7.13], [-7.09, 1.03, 7.61], [-0.0, 3.79, 7.69], [-7.09, 5.09, 8.04], [-0.0, 3.54, 9.52], [-8.5, 1.75, 10.0], [-7.09, 4.71, 9.97], [-0.0, 5.85, 10.47], [-7.09, 4.25, 11.82], [-7.09, 2.47, 12.33], [0.0, 5.41, 12.33], [-7.09, 0.68, 12.85], [-8.5, 4.94, 14.17], [0.0, 3.15, 14.69], [-7.09, 0.21, 14.69], [0.0, 1.36, 15.21], [-7.09, 5.62, 16.53], [-7.09, 3.83, 17.05], [-8.5, 0.89, 17.05], [-7.09, 2.04, 17.57], [0.0, 0.42, 18.89], [0.0, 4.51, 19.4], [-7.09, 1.57, 19.4], [-8.5, 2.73, 19.93], [-7.1, 1.12, 21.27], [-7.07, 5.21, 21.75], [-8.5, 2.28, 21.78], [-7.09, 3.45, 22.3], [-0.03, 1.91, 23.65], [-8.41, 0.3, 24.76], [-7.14, 3.1, 24.2], [-0.15, 4.21, 24.63], [-6.72, 3.02, 37.72], [-4.95, 1.55, 37.29], [-7.36, 1.56, 37.31], [-8.46, 1.55, 35.64], [-6.64, 3.02, 35.31], [-0.53, 3.02, 34.95], [-5.92, 1.55, 33.56], [-8.32, 1.55, 33.21], [-6.46, 3.02, 32.86], [-7.58, 3.02, 31.46], [-5.73, 1.55, 31.12], [-8.13, 1.55, 30.74], [-5.01, 3.02, 29.37], [-7.42, 3.03, 29.02], [-5.58, 1.55, 28.66], [-6.66, 1.55, 27.14], [-4.87, 3.06, 27.03], [-7.26, 3.0, 26.65], [-2.47, 4.5, 37.72], [-0.7, 3.02, 37.29], [-3.11, 3.03, 37.31], [-4.2, 3.02, 35.64], [-2.39, 4.49, 35.31], [-4.79, 4.49, 34.95], [-1.67, 3.02, 33.56], [-4.07, 3.02, 33.21], [-2.21, 4.49, 32.86], [-3.32, 4.49, 31.46], [-1.47, 3.02, 31.11], [-3.86, 3.01, 30.74], [-0.77, 4.49, 29.35], [-3.16, 4.49, 29.04], [-1.35, 3.04, 28.63], [-2.43, 3.04, 27.08], [-0.55, 4.47, 26.89], [-2.99, 4.41, 26.2], [-6.72, 0.08, 37.72], [-4.95, 4.5, 37.29], [-7.36, 4.5, 37.31], [-8.46, 4.5, 35.64], [-6.64, 0.08, 35.31], [-0.53, 0.08, 34.95], [-5.92, 4.49, 33.56], [-8.32, 4.49, 33.21], [-6.46, 0.08, 32.86], [-7.58, 0.08, 31.46], [-5.72, 4.49, 31.11], [-8.13, 4.49, 30.74], [-5.01, 0.09, 29.36], [-7.42, 0.07, 29.0], [-5.58, 4.5, 28.67], [-6.69, 4.5, 27.15], [-4.85, 0.08, 27.01], [-7.23, 0.09, 26.54], [-2.47, 1.55, 37.72], [-0.7, 0.08, 37.29], [-3.11, 0.09, 37.31], [-4.2, 0.08, 35.64], [-2.39, 1.55, 35.31], [-4.79, 1.55, 34.95], [-1.67, 0.08, 33.56], [-4.07, 0.08, 33.21], [-2.21, 1.55, 32.86], [-3.32, 1.55, 31.46], [-1.47, 0.09, 31.12], [-3.86, 0.09, 30.74], [-0.77, 1.54, 29.32], [-3.14, 1.55, 28.96], [-1.34, 0.06, 28.6], [-2.46, 0.03, 26.99], [-0.59, 1.54, 27.01], [-3.08, 1.58, 26.57]], "largest_force_eV_per_A": 0.066}, "run_times": ["structure search with the learned potential PET-MAD and D3 (168 atoms): 658 s on 16 vCPUs (AMD EPYC).", "r²SCAN+rVV10 potentials and edges of a bulk crystal in our DFT code (4 atoms): 5 s on 16 vCPUs (AMD EPYC).", "HSE06 band edges of a bulk crystal in our DFT code (4 atoms): 6 s on 16 vCPUs (AMD EPYC).", "r²SCAN+rVV10 relaxation of a slab in our DFT code, 3 runs (72 to 168 atoms): 85 to 364 s each on 16 vCPUs (AMD EPYC).", "r²SCAN+rVV10 single point of a slab in our DFT code, 3 runs (72 to 168 atoms): 43 to 603 s each on 16 vCPUs (AMD EPYC)."]}